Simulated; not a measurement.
{"series": "The ideal strength of wurtzite ZnO in tension along [0 0 0 1], by pressure", "what_changes": "the hydrostatic pressure", "about": "These values are gathered from the members' own records, and the series may have further members that aren't given here. A pair of members is compared in the methods that have both. The methods disagree on it if two put it in opposite orders, each by more than any stated margin, and it's otherwise too close to tell if one is within that margin. Signs are counted likewise. A percentage is null where the mean size is within the margin. Agreement between methods doesn't show that they're right.", "quantities": [{"quantity": "the peak stress, in GPa", "methods_and_checks": [{"for": ["-2 GPa", "4 GPa", "8 GPa"], "about": "The ideal strength is the first peak of the true stress against the engineering strain, along a path that keeps the cell's periodicity and the symmetry that the load leaves. It is an upper bound for a crystal with no defects, and real ones usually fail far below it. Each functional followed its own path in VASP 6.6.1 (a patched build), but any value of HSE06's is an estimate from a single point. Values of this sort haven't been checked against measurements."}, {"for": ["0 GPa"], "about": "The ideal strength is the first peak of the true stress against the engineering strain, along a path that keeps the cell's periodicity and the symmetry that the load leaves. It is an upper bound for a crystal with no defects, and real ones usually fail far below it. Each functional followed its own path in VASP 6.6.1 (a patched build), but any value of HSE06's is an estimate from a single point. On the cases calculated so far, the main method missed its check against published measurements, most of them taken from abstracts or at second hand: the limit in tension should be at least the strength of the best whiskers, nanowires and sheets, and was 2.4 times that at the median of 31 axes. But it was over 10% below in 5, mostly fcc metals along [1 1 0], whose measurements are themselves doubtful. Over all, the order was right in 84% of the pairs whose measurements differ by over 30%."}], "members": [{"member": "-2 GPa", "r2SCAN": 24.7, "PBEsol": 23.8, "RPBE": 14.6, "HSE06": 23.4}, {"member": "0 GPa", "r2SCAN": 28.0, "PBEsol": 27.2, "RPBE": 17.3, "HSE06": 25.7}, {"member": "4 GPa", "r2SCAN": 34.8, "PBEsol": 34.3, "RPBE": 23.4, "HSE06": 31.7}, {"member": "8 GPa", "r2SCAN": 42.1, "PBEsol": 41.5, "RPBE": 30.0, "HSE06": 39.8}], "agreement": {"margin": 0.2, "all methods": {"on_each_member's_sign": {"agree": 4, "disagree": 0}, "on_each_pair's_order": {"agree": 6, "disagree": 0}}, "PBEsol against r2SCAN": {"on_each_member's_sign": {"agree": 4, "disagree": 0}, "on_each_pair's_order": {"agree": 6, "disagree": 0}, "mean_difference": -0.7, "mean_absolute_difference_as_percent_of_the_mean_size": 2.2, "mean_absolute_difference_in_changes_between_members_as_percent_of_their_mean_size": 2.4}, "RPBE against r2SCAN": {"on_each_member's_sign": {"agree": 4, "disagree": 0}, "on_each_pair's_order": {"agree": 6, "disagree": 0}, "mean_difference": -11.1, "mean_absolute_difference_as_percent_of_the_mean_size": 34.2, "mean_absolute_difference_in_changes_between_members_as_percent_of_their_mean_size": 11.4}, "HSE06 against r2SCAN": {"on_each_member's_sign": {"agree": 4, "disagree": 0}, "on_each_pair's_order": {"agree": 6, "disagree": 0}, "mean_difference": -2.25, "mean_absolute_difference_as_percent_of_the_mean_size": 6.9, "mean_absolute_difference_in_changes_between_members_as_percent_of_their_mean_size": 9.2}}}, {"quantity": "the strain at the peak, in per cent", "methods_and_checks": [{"for": ["-2 GPa", "4 GPa", "8 GPa"], "about": "The ideal strength is the first peak of the true stress against the engineering strain, along a path that keeps the cell's periodicity and the symmetry that the load leaves. It is an upper bound for a crystal with no defects, and real ones usually fail far below it. Each functional followed its own path in VASP 6.6.1 (a patched build), but any value of HSE06's is an estimate from a single point. Values of this sort haven't been checked against measurements."}, {"for": ["0 GPa"], "about": "The ideal strength is the first peak of the true stress against the engineering strain, along a path that keeps the cell's periodicity and the symmetry that the load leaves. It is an upper bound for a crystal with no defects, and real ones usually fail far below it. Each functional followed its own path in VASP 6.6.1 (a patched build), but any value of HSE06's is an estimate from a single point. On the cases calculated so far, the main method missed its check against published measurements, most of them taken from abstracts or at second hand: the limit in tension should be at least the strength of the best whiskers, nanowires and sheets, and was 2.4 times that at the median of 31 axes. But it was over 10% below in 5, mostly fcc metals along [1 1 0], whose measurements are themselves doubtful. Over all, the order was right in 84% of the pairs whose measurements differ by over 30%."}], "members": [{"member": "-2 GPa", "r2SCAN": 15.0, "PBEsol": 15.0, "RPBE": 11.2}, {"member": "0 GPa", "r2SCAN": 16.6, "PBEsol": 16.5, "RPBE": 12.5}, {"member": "4 GPa", "r2SCAN": 20.0, "PBEsol": 20.0, "RPBE": 15.9}, {"member": "8 GPa", "r2SCAN": 22.5, "PBEsol": 22.5, "RPBE": 18.9}], "agreement": {"margin": 2.0, "all methods": {"on_each_member's_sign": {"agree": 4, "disagree": 0}, "on_each_pair's_order": {"agree": 5, "disagree": 0, "too_close_to_tell": 1}}, "PBEsol against r2SCAN": {"on_each_member's_sign": {"agree": 4, "disagree": 0}, "on_each_pair's_order": {"agree": 5, "disagree": 0, "too_close_to_tell": 1}, "mean_difference": -0.025, "mean_absolute_difference_as_percent_of_the_mean_size": 0.1, "mean_absolute_difference_in_changes_between_members_as_percent_of_their_mean_size": 1.2}, "RPBE against r2SCAN": {"on_each_member's_sign": {"agree": 4, "disagree": 0}, "on_each_pair's_order": {"agree": 5, "disagree": 0, "too_close_to_tell": 1}, "mean_difference": -3.9, "mean_absolute_difference_as_percent_of_the_mean_size": 21.1, "mean_absolute_difference_in_changes_between_members_as_percent_of_their_mean_size": 6.9}}}]}